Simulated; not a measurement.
{"material": "R-3c AlF₃(0001) on P6₃/mmc GaS(0001)", "family": "junctions of semiconductors and insulators", "design": {"substrate": "GaS", "film": "AlF3", "fit": 1}, "method": "One abrupt interface between two stoichiometric slabs in vacuum, at 0 K, with the film strained to the substrate. Each crystal was relaxed beforehand in r²SCAN+rVV10 in VASP. The learned potential PET-MAD ranked its faces and endings, and with D3 chose the arrangement, and but for a ferromagnet set the film's thinning and inner displacements and each slab's far face, which DFT holds as they are. r²SCAN+rVV10 in our DFT code (PAW, 480 eV, dipole correction) relaxed up to 6 Å on each side of the interface, and the same atoms of each slab alone, for up to three pairs of endings. The values are those of the pair with the highest work of separation less what its two cuts cost in the potential. Band edges are those of the unstrained bulk crystals in HSE06, plus any spin–orbit shift from r²SCAN in VASP, lined up by the atoms' potentials in each slab's middle, and followed to the interface along any field there.", "check_against_measurements": {"summary": "The valence offsets were compared with published measurements on 103 pairs, whatever face was measured, and the conduction offsets on 40, many of them derived from measured gaps. They were 0.91 and 0.93 eV off (root mean square). Half of the valence offsets were within 0.38 eV, but 19 missed by over 1 eV, and the worst by 3.9 eV. Sorted afterwards, those with a face that is said to be made neutral by a partly filled plane, or with a warning of a field, did no better than predicting no change, and those with a gap of over 6 eV were about 1.2 eV off. The work and the dipole are unchecked. About a fifth of the library was added after this comparison: most of its magnets, ordered alloys and semimetals, every crystal of over 24 atoms, and those with Pr, Nd or a noble gas.", "properties": {"valence offset": {"bar": "missed, with a mean error in a change of 0.92 eV, against a bar of 0.35 and 1.76 for predicting no change", "least_change_taken_as_resolved": "0.95 eV"}, "conduction offset": {"bar": "missed, with a mean error in a change of 0.70 eV, against a bar of 0.35 and 1.42 for predicting no change", "least_change_taken_as_resolved": "0.95 eV"}}}, "known_limit": "Where a line on other endings gives only their values, their warnings weren't printed. Such an ending may have a field, charge in its bands, next to no gap or rearranged atoms, as about half of those in a test of junctions did. Our DFT code often warns that a k-mesh, which is shifted off Γ, lacks the crystal's symmetry. For 107 bulk crystals with that warning, the HSE06 gaps were within 0.1 eV of VASP's. Its effect on the slabs is untested.", "warnings": ["AlF₃'s bare levels, and so the dipole, are those of its partly filled plane, and may be far from a real surface's.", "Nothing tests whether the two crystals would react, or whether this interface could be grown. Other faces, endings or oxygen contents can give very different values."], "caution": "Some of these results are doubtful; see the notes after them.", "substrate": {"formula": "GaS", "space_group": "P6_3/mmc", "lattice_lengths_A": [3.578, 3.578, 15.471], "face": "(0001)", "cells_in_the_ending": 1, "outer_planes_before_relaxing": "S, Ga at 1.1 Å", "hse06_gap_eV": 2.28, "spin_orbit_coupling_included": true, "bare_ionisation_energy_eV": 6.06, "bare_electron_affinity_eV": 3.78}, "film": {"formula": "AlF3", "space_group": "R-3c", "lattice_lengths_A": [4.795, 4.795, 12.48], "face": "(0001)", "cells_in_the_ending": 2, "outer_planes_before_relaxing": "F₃, Al₂ at 1.0 Å, F₆ at 2.1 Å", "hse06_gap_eV": 10.75, "spin_orbit_coupling_included": false, "bare_ionisation_energy_eV": 14.51, "bare_electron_affinity_eV": 3.76}, "fit": "4 cells of AlF₃(0001) on 7 of GaS(0001), with [1-210] along [5-4-10], in 77.6 Å² and 228 atoms; the film is strained by −1.3% and −1.3% in the plane and +0.4% along its normal", "values": {"valence_offset_eV": -8.42, "conduction_offset_eV": 0.04, "work_of_separation_J_per_m2": 0.15, "shortest_distance_across_A": 3.01, "interface_dipole_eV": 0.02, "alignment": "between types I and II, as the two conduction edges are nearly level"}, "standard_errors": {"work_of_separation_J_per_m2": 0.03, "valence_offset_eV": 0.52, "conduction_offset_eV": 0.52, "interface_dipole_eV": 0.03, "shortest_distance_across_A": 0.01}, "definitions": {"valence_offset_eV": "The film's valence edge less the substrate's.", "conduction_offset_eV": "The film's conduction edge less the substrate's.", "work_of_separation_J_per_m2": "The energy to part the interface into two relaxed slabs, with the film still strained.", "shortest_distance_across_A": "The shortest distance between an atom of the substrate and one of the film.", "interface_dipole_eV": "How far joining raises the film's levels against the substrate's, from where a common vacuum level puts them.", "standard_errors": "Rough allowances for tied endings, a field in a slab or charge in r²SCAN's bands. They aren't statistical, and leave out the method's own error."}, "search": ["the learned potential PET-MAD, with D3's dispersion, relaxed 64 placings of 2 pairs of endings, and has a work of separation of 0.28 J/m² for this one", "GaS ends, before relaxing and in one cell of its face, in S, Ga at 1.1 Å", "AlF₃(0001) is made neutral by a partly filled outer plane, and ends, before relaxing and in 2 cells of its face, in F₃, Al₂ at 1.0 Å, F₆ at 2.1 Å"], "other_endings": ["in the same DFT with AlF₃ ending in F, Al at 1.0 Å, F₅ at 2.1 Å, which ranks 0.01 J/m² behind: valence offset −7.39 eV, conduction offset +1.08 eV, dipole −0.04 eV and work of separation 0.09 J/m²", "another pair of endings ties with the first, in this ranking or in the potential's alone, so its values could have come first"], "bonding": "shortest distance across 3.01 Å (F–S, the film's atom first); contacts within 1.17 times their covalent radii and 0.7 Å of both atoms' shortest: none", "structure": {"cell_A": [[-1.789, 9.297, 0.0], [-7.157, -6.198, 0.0], [0.0, 0.0, 56.0]], "symbols": "S Ga Ga S S Ga Ga S S Ga Ga S S Ga Ga S S Ga Ga S S Ga Ga S S Ga Ga S S Ga Ga S S Ga Ga S S Ga Ga S S Ga Ga S S Ga Ga S S Ga Ga S S Ga Ga S S Ga Ga S S Ga Ga S S Ga Ga S S Ga Ga S S Ga Ga S S Ga Ga S S Ga Ga S F F F Al Al F F F F F F Al Al F F F F F F Al Al F F F F F F Al Al F F F F F F Al Al F F F F F F Al Al F F F F F F Al Al F F F F F F Al Al F F F F F F Al Al F F F F F F Al Al F F F F F F Al Al F F F F F F Al Al F F F F F F Al Al F F F F F F Al Al F F F F F F Al Al F F F F F F Al Al F F F F F F Al Al F F F F F F Al Al F F F", "substrate_atoms": 84, "positions_from_the_learned_potential_A": [[-5.37, -1.03, 6.92], [-3.58, -2.06, 8.0], [-3.58, -2.07, 10.45], [-5.37, -1.03, 11.52], [-3.58, -2.07, 14.67], [-5.37, -1.03, 15.75], [-5.37, -1.03, 18.18], [-3.58, -2.07, 19.26], [-5.37, -1.03, 22.41], [-3.58, -2.07, 23.49], [-3.58, -2.07, 25.94], [-5.37, -1.04, 27.01], [-7.16, 2.07, 6.92], [-5.37, 1.04, 8.0], [-5.37, 1.03, 10.45], [-7.16, 2.07, 11.52], [-5.37, 1.03, 14.67], [-7.16, 2.07, 15.75], [-7.16, 2.07, 18.18], [-5.37, 1.03, 19.26], [-7.16, 2.07, 22.41], [-5.37, 1.03, 23.5], [-5.36, 1.03, 25.95], [-7.16, 2.06, 27.0], [-3.58, 2.07, 6.92], [-1.79, 1.04, 8.0], [-1.79, 1.03, 10.45], [-3.58, 2.07, 11.52], [-1.79, 1.03, 14.67], [-3.58, 2.07, 15.75], [-3.58, 2.07, 18.18], [-1.79, 1.03, 19.26], [-3.58, 2.07, 22.41], [-1.79, 1.03, 23.49], [-1.78, 1.03, 25.93], [-3.56, 2.07, 26.98], [-5.37, 5.17, 6.92], [-3.58, 4.13, 8.0], [-3.58, 4.13, 10.45], [-5.37, 5.16, 11.52], [-3.58, 4.13, 14.67], [-5.37, 5.16, 15.75], [-5.37, 5.16, 18.18], [-3.58, 4.13, 19.26], [-5.37, 5.16, 22.41], [-3.58, 4.13, 23.49], [-3.57, 4.13, 25.93], [-5.35, 5.16, 27.0], [-7.16, -4.13, 6.92], [-7.16, 4.13, 8.0], [-7.15, 4.13, 10.45], [-7.16, -4.13, 11.52], [-7.16, 4.13, 14.67], [-7.16, -4.13, 15.75], [-7.16, -4.13, 18.18], [-7.16, 4.13, 19.26], [-7.16, -4.13, 22.41], [-7.16, 4.13, 23.5], [-7.16, 4.13, 25.95], [-7.16, -4.13, 27.0], [-1.79, 5.17, 6.92], [-7.16, -2.06, 8.0], [-7.15, -2.07, 10.45], [-1.79, 5.16, 11.52], [-7.16, -2.07, 14.67], [-1.79, 5.16, 15.75], [-1.79, 5.16, 18.18], [-7.16, -2.07, 19.26], [-1.79, 5.16, 22.41], [-7.15, -2.07, 23.5], [-7.15, -2.07, 25.94], [-1.79, 5.18, 26.97], [-1.79, -1.03, 6.92], [-1.79, 7.23, 8.0], [-1.79, 7.23, 10.45], [-1.79, -1.03, 11.52], [-1.79, 7.23, 14.67], [-1.79, -1.03, 15.75], [-1.79, -1.03, 18.18], [-1.79, 7.23, 19.26], [-1.79, -1.03, 22.41], [-1.79, 7.23, 23.49], [-1.78, 7.24, 25.92], [-1.79, -1.04, 26.97], [-4.48, 4.4, 49.08], [-4.54, -1.7, 48.54], [-2.41, -0.15, 48.86], [-4.28, 4.24, 47.49], [-3.49, -0.68, 47.72], [-2.87, -1.93, 46.6], [-4.83, -0.16, 46.58], [-6.0, -2.46, 46.53], [-6.46, -4.98, 46.73], [-5.79, 4.42, 46.65], [-2.52, 0.6, 46.54], [-3.37, 6.81, 45.53], [-7.01, 3.59, 45.56], [-4.78, -1.66, 44.49], [-4.63, 5.98, 44.49], [-1.68, -1.06, 44.48], [-5.68, 2.99, 44.51], [-8.25, 2.9, 44.49], [-5.24, -4.19, 44.55], [-4.3, -3.06, 43.46], [-0.73, 0.05, 43.44], [-4.71, 0.22, 42.4], [-2.17, 0.31, 42.4], [-3.36, -1.94, 42.4], [-5.6, 4.86, 42.4], [-5.75, -2.79, 42.4], [-6.93, -5.03, 42.4], [-3.41, -0.47, 41.36], [-4.3, 4.18, 41.36], [-2.11, -1.15, 40.31], [-4.65, -1.25, 40.31], [-3.46, 1.0, 40.31], [-5.69, -4.25, 40.31], [-5.55, 3.4, 40.31], [-4.36, 5.64, 40.31], [-3.41, 6.76, 39.27], [-6.99, 3.66, 39.27], [-6.5, 2.28, 38.23], [-6.64, -5.37, 38.23], [-5.14, 0.13, 38.23], [-5.6, -2.37, 38.23], [-3.06, -2.27, 38.23], [-6.04, 4.78, 38.23], [-0.73, 0.05, 37.18], [-4.3, -3.05, 37.18], [-3.9, 0.91, 36.14], [-1.97, -0.73, 36.14], [-5.25, 3.06, 36.14], [-4.8, 5.56, 36.14], [-5.55, -3.83, 36.14], [-4.36, -1.59, 36.14], [-3.41, -0.47, 35.11], [-4.3, 4.18, 35.14], [-6.54, -4.96, 34.04], [-5.74, 4.46, 34.08], [-2.47, 0.66, 33.99], [-2.93, -1.84, 34.02], [-4.85, -0.21, 34.02], [-6.02, -2.48, 34.07], [-6.97, 3.75, 33.05], [-3.45, 6.7, 33.0], [-5.67, 3.06, 31.9], [-8.13, 2.9, 31.87], [-5.23, -4.11, 32.04], [-4.87, -1.59, 31.89], [-4.69, 5.92, 31.94], [-1.7, -1.07, 31.93], [-5.22, 1.58, 31.15], [-4.28, -2.92, 30.84], [-5.27, -3.59, 29.68], [-5.26, 1.57, 29.53], [-3.28, -1.94, 29.9], [-7.17, -3.35, 49.08], [-1.85, 6.05, 48.54], [-6.89, 1.39, 48.86], [-6.97, -3.51, 47.49], [-7.96, 0.87, 47.72], [-7.34, -0.38, 46.6], [-2.15, 7.59, 46.58], [-3.31, 5.29, 46.53], [-3.78, 2.76, 46.73], [-1.32, 2.88, 46.65], [-7.0, 2.15, 46.54], [-6.05, -0.94, 45.53], [-2.53, 2.04, 45.56], [-2.09, 6.08, 44.49], [-7.31, -1.76, 44.49], [-6.15, 0.49, 44.48], [-1.21, 1.44, 44.51], [-3.77, 1.35, 44.49], [-2.56, 3.56, 44.55], [-1.62, 4.69, 43.46], [-5.2, 1.6, 43.44], [-2.02, 7.96, 42.4], [-6.64, 1.86, 42.4], [-7.83, -0.39, 42.4], [-1.13, 3.32, 42.4], [-3.06, 4.96, 42.4], [-4.25, 2.71, 42.4], [-7.88, 1.08, 41.36], [-6.99, -3.57, 41.36], [-6.59, 0.39, 40.31], [-1.97, 6.5, 40.31], [-7.94, 2.55, 40.31], [-3.01, 3.49, 40.31], [-1.07, 1.85, 40.31], [-7.04, -2.1, 40.31], [-6.09, -0.99, 39.27], [-2.52, 2.11, 39.27], [-2.02, 0.73, 38.23], [-3.96, 2.38, 38.23], [-2.46, 7.88, 38.23], [-2.92, 5.38, 38.23], [-7.54, -0.72, 38.23], [-1.57, 3.23, 38.23], [-5.2, 1.6, 37.18], [-1.62, 4.7, 37.18], [-8.37, 2.46, 36.14], [-6.44, 0.81, 36.14], [-0.78, 1.51, 36.14], [-7.48, -2.19, 36.14], [-2.86, 3.91, 36.14], [-1.68, 6.16, 36.14], [-7.89, 1.08, 35.11], [-6.99, -3.57, 35.14], [-3.86, 2.78, 34.05], [-1.27, 2.91, 34.08], [-6.94, 2.21, 34.0], [-7.41, -0.31, 34.05], [-2.17, 7.52, 33.99], [-3.36, 5.28, 34.06], [-2.51, 2.2, 33.04], [-6.12, -1.04, 33.04], [-1.2, 1.52, 31.91], [-3.67, 1.34, 31.86], [-2.58, 3.65, 32.06], [-2.22, 6.07, 31.86], [-7.33, -1.86, 31.98], [-6.21, 0.48, 31.99], [-0.71, 0.07, 31.13], [-1.51, 4.74, 30.86], [-2.08, 3.68, 29.7], [-0.65, 0.11, 29.52], [-7.8, -0.34, 29.95]], "relaxed_positions_A": [[-5.37, -1.03, 6.92], [-3.58, -2.06, 8.0], [-3.58, -2.07, 10.45], [-5.37, -1.03, 11.52], [-3.58, -2.07, 14.67], [-5.37, -1.03, 15.75], [-5.37, -1.03, 18.18], [-3.58, -2.07, 19.26], [-5.37, -1.03, 22.41], [-3.58, -2.07, 23.48], [-3.59, -2.07, 25.92], [-5.37, -1.03, 27.01], [-7.16, 2.07, 6.92], [-5.37, 1.04, 8.0], [-5.37, 1.03, 10.45], [-7.16, 2.07, 11.52], [-5.37, 1.03, 14.67], [-7.16, 2.07, 15.75], [-7.16, 2.07, 18.18], [-5.37, 1.03, 19.26], [-7.16, 2.07, 22.41], [-5.37, 1.03, 23.49], [-5.37, 1.04, 25.93], [-7.17, 2.07, 26.99], [-3.58, 2.07, 6.92], [-1.79, 1.04, 8.0], [-1.79, 1.03, 10.45], [-3.58, 2.07, 11.52], [-1.79, 1.03, 14.67], [-3.58, 2.07, 15.75], [-3.58, 2.07, 18.18], [-1.79, 1.03, 19.26], [-3.58, 2.07, 22.41], [-1.79, 1.03, 23.48], [-1.78, 1.04, 25.91], [-3.57, 2.07, 26.98], [-5.37, 5.17, 6.92], [-3.58, 4.13, 8.0], [-3.58, 4.13, 10.45], [-5.37, 5.16, 11.52], [-3.58, 4.13, 14.67], [-5.37, 5.16, 15.75], [-5.37, 5.16, 18.18], [-3.58, 4.13, 19.26], [-5.37, 5.16, 22.41], [-3.58, 4.13, 23.47], [-3.58, 4.14, 25.9], [-5.36, 5.16, 26.99], [-7.16, -4.13, 6.92], [-7.16, 4.13, 8.0], [-7.15, 4.13, 10.45], [-7.16, -4.13, 11.52], [-7.16, 4.13, 14.67], [-7.16, -4.13, 15.75], [-7.16, -4.13, 18.18], [-7.16, 4.13, 19.26], [-7.16, -4.13, 22.41], [-7.16, 4.13, 23.49], [-7.16, 4.14, 25.93], [-7.16, -4.12, 27.0], [-1.79, 5.17, 6.92], [-7.16, -2.06, 8.0], [-7.15, -2.07, 10.45], [-1.79, 5.16, 11.52], [-7.16, -2.07, 14.67], [-1.79, 5.16, 15.75], [-1.79, 5.16, 18.18], [-7.16, -2.07, 19.26], [-1.79, 5.16, 22.41], [-7.16, -2.06, 23.48], [-7.16, -2.06, 25.92], [-1.8, 5.18, 26.97], [-1.79, -1.03, 6.92], [-1.79, 7.23, 8.0], [-1.79, 7.23, 10.45], [-1.79, -1.03, 11.52], [-1.79, 7.23, 14.67], [-1.79, -1.03, 15.75], [-1.79, -1.03, 18.18], [-1.79, 7.23, 19.26], [-1.79, -1.03, 22.41], [-1.79, 7.23, 23.47], [-1.79, 7.24, 25.9], [-1.8, -1.04, 26.96], [-4.48, 4.39, 49.1], [-4.54, -1.71, 48.56], [-2.42, -0.17, 48.88], [-4.28, 4.23, 47.5], [-3.49, -0.69, 47.74], [-2.87, -1.94, 46.61], [-4.83, -0.17, 46.59], [-6.0, -2.47, 46.55], [-6.47, -5.0, 46.75], [-5.79, 4.41, 46.66], [-2.53, 0.59, 46.56], [-3.37, 6.79, 45.54], [-7.01, 3.58, 45.58], [-4.78, -1.68, 44.5], [-4.63, 5.97, 44.51], [-1.68, -1.07, 44.49], [-5.68, 2.97, 44.52], [-8.25, 2.89, 44.5], [-5.24, -4.2, 44.56], [-4.3, -3.07, 43.47], [-0.73, 0.04, 43.45], [-4.71, 0.2, 42.42], [-2.17, 0.3, 42.42], [-3.36, -1.95, 42.42], [-5.6, 4.85, 42.42], [-5.75, -2.8, 42.42], [-6.94, -5.05, 42.42], [-3.41, -0.48, 41.37], [-4.31, 4.17, 41.37], [-2.11, -1.17, 40.33], [-4.66, -1.26, 40.33], [-3.47, 0.98, 40.33], [-5.69, -4.27, 40.33], [-5.55, 3.39, 40.33], [-4.36, 5.63, 40.33], [-3.41, 6.75, 39.29], [-6.99, 3.65, 39.29], [-6.5, 2.27, 38.24], [-6.64, -5.38, 38.24], [-5.15, 0.12, 38.24], [-5.6, -2.38, 38.24], [-3.07, -2.28, 38.24], [-6.04, 4.77, 38.24], [-0.73, 0.03, 37.2], [-4.31, -3.06, 37.2], [-3.9, 0.9, 36.15], [-1.97, -0.75, 36.16], [-5.26, 3.05, 36.15], [-4.8, 5.55, 36.15], [-5.55, -3.85, 36.16], [-4.36, -1.6, 36.15], [-3.41, -0.48, 35.09], [-4.3, 4.16, 35.12], [-6.53, -4.97, 34.07], [-5.75, 4.43, 34.1], [-2.49, 0.66, 34.01], [-2.91, -1.85, 34.04], [-4.86, -0.23, 34.06], [-6.02, -2.47, 34.1], [-6.98, 3.74, 33.02], [-3.44, 6.69, 32.98], [-5.69, 3.03, 31.91], [-8.17, 2.91, 31.9], [-5.22, -4.11, 32.08], [-4.85, -1.6, 31.93], [-4.7, 5.91, 31.97], [-1.67, -1.08, 31.97], [-5.24, 1.57, 31.11], [-4.27, -2.89, 30.83], [-5.31, -3.54, 29.73], [-5.25, 1.57, 29.51], [-3.22, -1.9, 29.99], [-7.17, -3.36, 49.1], [-1.86, 6.04, 48.56], [-6.89, 1.38, 48.88], [-6.97, -3.52, 47.5], [-7.96, 0.86, 47.74], [-7.34, -0.39, 46.61], [-2.15, 7.58, 46.59], [-3.32, 5.27, 46.55], [-3.78, 2.75, 46.75], [-1.32, 2.86, 46.66], [-7.0, 2.13, 46.56], [-6.05, -0.95, 45.54], [-2.53, 2.03, 45.58], [-2.09, 6.07, 44.5], [-7.31, -1.77, 44.51], [-6.16, 0.48, 44.49], [-1.21, 1.42, 44.52], [-3.78, 1.34, 44.5], [-2.56, 3.55, 44.56], [-1.62, 4.67, 43.47], [-5.21, 1.59, 43.45], [-2.03, 7.95, 42.42], [-6.64, 1.85, 42.42], [-7.83, -0.4, 42.42], [-1.13, 3.3, 42.42], [-3.07, 4.95, 42.42], [-4.25, 2.7, 42.42], [-7.89, 1.07, 41.37], [-6.99, -3.58, 41.37], [-6.59, 0.38, 40.33], [-1.97, 6.48, 40.33], [-7.94, 2.53, 40.33], [-3.01, 3.48, 40.33], [-1.08, 1.84, 40.33], [-7.04, -2.12, 40.33], [-6.1, -1.0, 39.29], [-2.52, 2.1, 39.29], [-2.03, 0.72, 38.24], [-3.96, 2.36, 38.24], [-2.46, 7.87, 38.24], [-2.92, 5.37, 38.24], [-7.54, -0.73, 38.24], [-1.57, 3.22, 38.24], [-5.2, 1.58, 37.2], [-1.62, 4.68, 37.2], [-8.38, 2.45, 36.15], [-6.44, 0.8, 36.16], [-0.78, 1.5, 36.15], [-7.48, -2.2, 36.15], [-2.87, 3.9, 36.16], [-1.68, 6.15, 36.15], [-7.89, 1.07, 35.09], [-6.99, -3.58, 35.12], [-3.85, 2.77, 34.08], [-1.27, 2.88, 34.1], [-6.96, 2.2, 34.02], [-7.39, -0.32, 34.07], [-2.17, 7.49, 34.02], [-3.37, 5.28, 34.08], [-2.52, 2.19, 33.01], [-6.12, -1.05, 33.04], [-1.23, 1.49, 31.91], [-3.71, 1.34, 31.89], [-2.59, 3.66, 32.09], [-2.21, 6.05, 31.87], [-7.33, -1.87, 32.02], [-6.19, 0.48, 32.03], [-0.73, 0.06, 31.09], [-1.46, 4.75, 30.84], [-1.93, 3.59, 29.75], [-0.62, 0.09, 29.49], [-7.74, -0.28, 30.03]], "largest_force_eV_per_A": 0.055}, "notes_on_the_results": {"warnings": ["The interface has rearranged, moving an atom of F in AlF₃ by 1.8 Å. The work includes that, and another search could end elsewhere."]}, "run_times": ["structure search with the learned potential PET-MAD and D3 (228 atoms): 1,448 s on 16 vCPUs (AMD EPYC).", "r²SCAN+rVV10 potentials and edges of a bulk crystal in our DFT code, 2 runs (8 atoms): 5 to 9 s each on 16 vCPUs (AMD EPYC).", "HSE06 band edges of a bulk crystal in our DFT code, 2 runs (8 atoms): 5 to 10 s each on 16 vCPUs (AMD EPYC, Intel Xeon).", "r²SCAN+rVV10 relaxation of a slab in our DFT code, 5 runs (84 to 228 atoms): 31 to 600 s each on 16 vCPUs (AMD EPYC, Intel Xeon).", "r²SCAN+rVV10 single point of a slab in our DFT code, 2 runs (228 atoms): 180 to 205 s each on 60 vCPUs (AMD EPYC).", "r²SCAN+rVV10 single point of a slab in our DFT code, 3 runs (84 to 144 atoms): 76 to 184 s each on 16 vCPUs (AMD EPYC, Intel Xeon)."]}